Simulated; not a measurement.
{"material": "P6₃22 Ni₃N(0001) on P-3m1 Ag₂BaS₂(0001)", "family": "metals on semiconductors and insulators", "design": {"substrate": "Ag2BaS2", "film": "Ni3N", "fit": 1}, "method": "One abrupt interface between two stoichiometric slabs in vacuum, at 0 K, with the film strained to the substrate. Indices are on the axes of each space group's standard setting. Each crystal was relaxed beforehand in r²SCAN+rVV10 in VASP. The learned potential PET-MAD ranked its faces and endings, and with D3 chose the arrangement, and but for magnetic metals and some other magnets set the film's thinning and inner displacements and each slab's far face, which DFT holds as they are. r²SCAN+rVV10 in our DFT code (PAW, 480 eV, dipole correction) relaxed up to 6 Å on each side of the interface, and the same atoms of each slab alone, for up to three pairs of endings. The values are those of the pair with the highest work of separation less the cost of its two cuts, which is the potential's less what the bare slabs gain in DFT. Band edges are those of the unstrained bulk crystals in HSE06, plus any spin–orbit shift from r²SCAN in VASP, lined up by the atoms' potentials in each slab's middle, and followed to the interface along any field there.", "check_against_measurements": {"summary": "The barriers were compared with published measurements on 249 pairs, whatever face was measured and with a pair's two barriers related by its measured gap, and were 0.45 eV off for electrons and 0.53 for holes (root mean square), with the largest misses on wide gaps. Their differences between two substrates under one metal beat predicting none, though for electrons only narrowly without the gaps of over 5 eV, but those between two metals on one substrate didn't: they were 0.44 eV off against 0.38, though 70% of those measured at 0.2 eV or more had the right sign. The works were compared with those of 62 pairs, mostly from liquid drops on ceramics or glass and then raised by 28% (the median by which the solid metals' calculated surface energies exceed their liquids' measured surface tensions), and were 0.76 J/m² too high on average, most of all on nitrides, SiC and diamond, and their differences were worse than predicting none (1.04 against 0.54 J/m²). The dipole is unchecked. Where two metals' barriers were calculated to differ by 0.65 eV or more, the measured difference was typically a third of that, so a ranking of metals is the calculation's, and may not hold in real contacts. The 25 electron barriers that were calculated at 0.6 eV or less, with 1.5 eV or more for holes, were 0.5 eV too low on average. About a fifth of the library was added after this comparison: most of its magnets, ordered alloys and semimetals, every crystal of over 24 atoms, and those with Pr, Nd or a noble gas. Eleven electron barriers with those metals, seven of them Cr's, were then 0.77 eV off, or 0.43 without Cr on BN, which was 2.2 eV too low. Three more were stopped unfinished.", "properties": {"electron barrier": {"bar": "missed, with an error in a change of substrate of 0.63 eV, against a bar of 0.40 and 1.31 for predicting no change", "least_change_taken_as_resolved": "0.65 eV"}, "hole barrier": {"bar": "missed, with an error in a change of substrate of 0.80 eV, against a bar of 0.40 and 1.71 for predicting no change", "least_change_taken_as_resolved": "0.8 eV"}}, "failed": {"a barrier's change between two metals on one substrate": "an error of 0.44 eV, against a bar of 0.40 and 0.38 for predicting no change", "work of separation": "an error in a change of 1.04 J/m², against a bar of 0.45 and 0.54 for predicting no change"}}, "known_limit": "Against measurements of liquid metals on crystals with a gap, this method's works of separation did worse than predicting no change. They are those of ideal, clean faces, and can be many times the measured ones, above all on diamond, SiC and nitrides.", "warnings": ["Nothing tests how far the two crystals would react in time, or whether this interface could be grown. Other faces, endings or oxygen contents can give very different values."], "substrate": {"formula": "Ag2BaS2", "space_group": "P-3m1", "lattice_lengths_A": [4.353, 4.353, 7.203], "face": "(0001)", "cells_in_the_ending": 1, "outer_planes_before_relaxing": "Ag, S at 0.9 Å, Ba at 2.7 Å", "on_the_relaxed_bare_face": "each element's outermost atom lies at a depth of 0.0 Å for Ag, 0.5 Å for S and 2.4 Å for Ba", "hse06_gap_eV": 1.99, "r2scan_rvv10_gap_without_spin_orbit_coupling_eV": 1.36, "spin_orbit_coupling_included": true, "bare_ionisation_energy_eV": 5.6, "bare_electron_affinity_eV": 3.61}, "film": {"formula": "Ni3N", "space_group": "P6_322", "lattice_lengths_A": [4.57, 4.57, 4.228], "face": "(0001)", "cells_in_the_ending": 1, "outer_planes_before_relaxing": "Ni₃, N at 1.1 Å, Ni₃ at 2.1 Å", "on_the_relaxed_bare_face": "each element's outermost atom lies at a depth of 0.0 Å for Ni and 0.9 Å for N", "note": "The lattice lengths are the unstrained crystal's, and the bare levels the strained film's.", "bare_work_function_eV": 5.53}, "fit": "1 cell of Ni₃N(0001) on 1 of Ag₂BaS₂(0001), with [1-210] along [11-20], in 16.4 Å² and 44 atoms; the film is strained by −4.8% and −4.8% in the plane and +6.2% along its normal", "values": {"electron_barrier_eV": 0.31, "hole_barrier_eV": 1.68, "work_of_separation_J_per_m2": 1.76, "shortest_distance_across_A": 2.35, "interface_dipole_eV": 1.61}, "standard_errors": {}, "definitions": {"electron_barrier_eV": "The substrate's conduction edge less the Fermi level.", "hole_barrier_eV": "The Fermi level less the substrate's valence edge.", "work_of_separation_J_per_m2": "The energy to part the interface into two relaxed slabs, with the film still strained.", "shortest_distance_across_A": "The shortest distance between an atom of the substrate and one of the film.", "interface_dipole_eV": "How far joining raises the film's levels against the substrate's, from where a common vacuum level puts them."}, "search": ["the learned potential PET-MAD, with D3's dispersion, relaxed 32 placings of 2 pairs of endings, and has a work of separation of 1.67 J/m² for this one", "Ag₂BaS₂ ends, before relaxing and in one cell of its face, in Ag, S at 0.9 Å, Ba at 2.7 Å", "Ni₃N ends, before relaxing and in one cell of its face, in Ni₃, N at 1.1 Å, Ni₃ at 2.1 Å", "Ni₃N is chiral, and the search may have laid it in either hand"], "other_endings": ["in the same DFT with Ni₃N ending in N, Ni₃ at 1.1 Å, N at 2.1 Å, which ranks 0.79 J/m² behind: electron barrier 1.56 eV, hole barrier 0.43 eV, dipole +0.69 eV and work of separation 0.96 J/m², with a bare work function of 5.87 eV for Ni₃N and Ni–Ag nearest across (its joined cell's furthest atom, of N, moved 0.15 Å; less sure, for charge in r²SCAN's own bands)"], "bonding": "shortest distance across 2.35 Å (Ni–S, the film's atom first); contacts within 1.17 times their covalent radii and 0.7 Å of both atoms' shortest: Ni–S 6.1 per nm² at 2.35 Å, Ni–Ag 24.4 per nm² at 2.51–2.75 Å", "structure": {"cell_A": [[4.353, 0.0, 0.0], [-2.176, 3.769, 0.0], [0.0, 0.0, 53.76]], "symbols": "Ag S Ba S Ag Ag S Ba S Ag Ag S Ba S Ag Ag S Ba S Ag N Ni Ni Ni N Ni Ni Ni N Ni Ni Ni N Ni Ni Ni N Ni Ni Ni N Ni Ni Ni", "substrate_atoms": 20, "positions_from_the_learned_potential_A": [[2.18, 1.26, 6.51], [0.0, 2.51, 6.98], [0.0, 0.0, 8.91], [2.18, 1.26, 10.75], [0.0, 2.51, 11.64], [2.18, 1.26, 13.42], [0.0, 2.51, 14.29], [0.0, 0.0, 16.13], [2.18, 1.26, 17.97], [0.0, 2.51, 18.84], [2.18, 1.26, 20.62], [0.0, 2.51, 21.49], [0.0, 0.0, 23.33], [2.18, 1.26, 25.18], [0.0, 2.51, 26.04], [2.18, 1.26, 27.82], [0.01, 2.5, 28.71], [-2.16, 3.76, 30.53], [2.2, 1.24, 32.45], [0.06, 2.5, 32.99], [0.88, 2.32, 47.25], [2.32, 2.3, 46.25], [0.19, 3.58, 46.25], [0.14, 1.1, 46.24], [-1.29, 3.58, 45.13], [-0.59, 2.3, 43.99], [1.64, 1.06, 43.99], [1.6, 3.61, 43.99], [0.88, 2.33, 42.88], [2.35, 2.3, 41.76], [0.17, 3.6, 41.76], [0.13, 1.07, 41.76], [-1.29, 3.58, 40.64], [-0.58, 2.3, 39.52], [1.64, 1.07, 39.52], [1.59, 3.61, 39.53], [0.88, 2.33, 38.4], [2.37, 2.3, 37.36], [0.18, 3.61, 37.25], [0.18, 1.02, 37.33], [-1.26, 3.61, 36.04], [-0.65, 2.03, 35.35], [1.59, 0.82, 34.64], [1.52, 3.35, 35.17]], "relaxed_positions_A": [[2.18, 1.26, 6.51], [0.0, 2.51, 6.98], [0.0, 0.0, 8.91], [2.18, 1.26, 10.75], [0.0, 2.51, 11.64], [2.18, 1.26, 13.42], [0.0, 2.51, 14.29], [0.0, 0.0, 16.13], [2.18, 1.26, 17.97], [0.0, 2.51, 18.84], [2.18, 1.26, 20.62], [0.0, 2.51, 21.49], [0.0, 0.0, 23.33], [2.18, 1.26, 25.18], [0.0, 2.51, 26.04], [2.18, 1.26, 27.82], [0.01, 2.51, 28.68], [-2.16, 3.77, 30.51], [2.2, 1.25, 32.39], [0.1, 2.51, 33.04], [0.86, 2.32, 47.29], [2.3, 2.29, 46.29], [0.17, 3.58, 46.29], [0.12, 1.09, 46.29], [-1.31, 3.58, 45.17], [-0.61, 2.3, 44.03], [1.61, 1.06, 44.03], [1.58, 3.6, 44.03], [0.86, 2.32, 42.92], [2.33, 2.3, 41.8], [0.15, 3.6, 41.81], [0.11, 1.06, 41.8], [-1.31, 3.58, 40.68], [-0.59, 2.31, 39.56], [1.61, 1.07, 39.57], [1.57, 3.6, 39.57], [0.86, 2.32, 38.42], [2.37, 2.3, 37.43], [0.17, 3.61, 37.28], [0.17, 1.01, 37.35], [-1.25, 3.64, 36.02], [-0.67, 2.05, 35.38], [1.58, 0.81, 34.62], [1.51, 3.36, 35.24]], "largest_force_eV_per_A": 0.023}, "run_times": ["structure search with the learned potential PET-MAD and D3 (44 atoms): 108 s on 16 vCPUs (AMD EPYC).", "r²SCAN+rVV10 potentials and edges of a bulk crystal in our DFT code (5 atoms): 6 s on 16 vCPUs (AMD EPYC).", "HSE06 band edges of a bulk crystal in our DFT code (5 atoms): 7 s on 16 vCPUs (AMD EPYC).", "r²SCAN+rVV10 relaxation of a slab in our DFT code, 5 runs (20 to 44 atoms): 17 to 140 s each on 16 vCPUs (Intel Xeon).", "r²SCAN+rVV10 single point of a slab in our DFT code, 5 runs (20 to 44 atoms): 28 to 235 s each on 16 vCPUs (AMD EPYC, Intel Xeon)."]}